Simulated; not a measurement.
{"formula": "V13Al3", "space_group": "Amm2", "property": "altermagnetism and spin splitting", "method": {"name": "r²SCAN", "program": "dft", "known_error": "Its classing of a given order agreed with a second analysis for all 137 antiferromagnets in our tests, so it is as sure as the calculated order and structure."}, "notes": ["In the calculated order, spins are opposed in all of the V5–V5 pairs at 2.78 Å and in all of the V6–V6 pairs at 2.85 Å. An element's sites are numbered as they come in the structure. The real crystal's pattern can be another.", "The remaining notes are on the crystal's structure and ground state.", "r²SCAN can give a metal moments that are too large, or that the real one lacks, and can choose the wrong order.", "r²SCAN's large moments on V made several metals' volumes over 5% too large in our tests."], "structure": {"cell": {"a": 8.526, "b": 6.047, "c": 8.707}, "sites": [["V", "2a", 0, 0, 0], ["V", "2a", 0, 0, 0.4831], ["V", "2b", 0.5, 0, 0.0088], ["V", "4c", 0.253, 0, 0.7405], ["V", "4d", 0, 0.2301, 0.7418], ["V", "4e", 0.5, 0.2642, 0.2569], ["V", "8f", 0.2428, 0.2572, 0.4908], ["Al", "2b", 0.5, 0, 0.5032], ["Al", "4c", 0.2477, 0, 0.2424]], "relaxed_in": "r²SCAN", "starting_structure": "a guess, made by putting other elements into another crystal's structure, and relaxing or resizing it with learned potentials"}, "values": {"is_altermagnet": false, "largest_spin_moment_within_a_sphere_μB": 1.62}, "ground_state": {"method": "r²SCAN", "program": "dft", "energy_above_hull_meV_per_atom": 27, "magnetic_order": "antiferromagnetic"}, "notes_on_the_results": {"notes": ["It isn't an altermagnet, since a translation takes one spin's atoms to the other's, which makes the two spins' bands the same at every k-point. None of the orders that were searched is one.", "The remaining notes are on the crystal's structure and ground state.", "An estimate puts this formula's other structure higher. It rests on a stored DFT result in the DFT code's r²SCAN."]}}